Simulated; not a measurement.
{"formula": "PdCl3", "space_group": "C2/c", "property": "effective masses", "method": {"name": "r²SCAN without spin–orbit coupling or phonons, as the bare bands' conductivity masses, averaged over each edge's carriers at 300 K", "program": "The DFT code and BoltzTraP2 26.3.1"}, "notes": ["A carrier's mass is the harmonic mean over directions.", "The distance to the next band is the least at one k-point, among the states within 0.1 eV of the edge.", "Coordinates of k are in the reciprocal axes of the conventional cell."], "caution": "Some of these results are doubtful; see the notes after them.", "structure": {"cell": {"a": 6.195, "b": 10.49, "c": 11.597, "beta": 100.83}, "sites": [["Pd", "4c", 0.25, 0.25, 0], ["Pd", "4e", 0, 0.5854, 0.25], ["Cl", "8f", 0.097, 0.2504, 0.6188], ["Cl", "8f", 0.124, 0.4283, 0.1369], ["Cl", "8f", 0.1561, 0.0924, 0.1237]], "relaxed_in": "r²SCAN", "starting_structure": "a guess, made by putting other elements into another crystal's structure, and relaxing or resizing it with learned potentials"}, "values": {"electron_mass_mₑ": 0.97, "electron_masses_by_direction_mₑ": {"at 12° from the normal to the ab plane": 0.73, "along b": 0.74, "at 12° from a": 2.7}, "electron_density_of_states_mass_mₑ": 1.1, "effective_density_of_conduction_states_at_300_K_per_cm3": 3e+19, "conduction_bottom_at": "zone-boundary point k = (0, 1, 0)", "distance_to_the_next_conduction_band_eV": 0.18, "hole_mass_mₑ": 1.7, "hole_masses_by_direction_mₑ": {"along [10−1]": 0.92, "along b": 1.8, "at 26° from the normal to the bc plane": 6.7}, "hole_density_of_states_mass_mₑ": 3.5, "effective_density_of_valence_states_at_300_K_per_cm3": 1.6e+20, "valence_top_at": "near k = (0.09, 0, 0.09)", "distance_to_the_next_valence_band_eV": 0.0}, "ground_state": {"method": "r²SCAN", "program": "dft", "energy_above_hull_meV_per_atom": 0, "magnetic_order": "none"}, "notes_on_the_results": {"notes": ["The gap of these bands, 0.74 eV, is well under HSE06's with spin–orbit coupling, 1.34, so their edges may be other states than the real ones, or have other shapes.", "The remaining notes are on the crystal's structure and ground state.", "In our tests on compounds of Rh, Ir, Pd, Pt or Au with oxygen or a halogen, so narrow a gap in r²SCAN was typically 45 to 65% narrower than HSE06's, which may itself be too wide."], "on_the_method": {"known_error": "These bands' gap is far from HSE06's, which our tests don't cover, and a light band's mass can then be off by a factor of two or more."}}, "run_times": {"this_property": ["r²SCAN single point with band energies, 6 runs (16 atoms, 75 k-points): from 7 s (bands at 48 k-points) to 17 s (bands at 268 k-points) on 16 vCPUs, summing to 75 s.", "r²SCAN single point with band energies (16 atoms, 75 k-points, bands at 1 k-point): 22 s on 4 vCPUs (Intel Xeon).", "BoltzTraP2, band interpolation and Boltzmann transport (16 atoms, 9 bands, 617 irreducible k-points): 28 s on 4 vCPUs (AMD EPYC).", "Together these used 23 vCPU-minutes."]}}